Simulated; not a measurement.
{"material": "amorphous Si₃₉La₃₆Sc₂₅ oxynitride with 30% N", "family": "silicate, aluminate and oxynitride glasses", "design": {"Al": 0, "Mg": 0, "Sr": 0, "La": 36, "Y": 0, "Sc": 25, "Ta": 0, "Ti": 0, "nitrogen": 30}, "nominal_atomic_percent": {"Si": 15.76, "La": 14.55, "Sc": 10.11, "O": 41.7, "N": 17.87}, "method": "One small cell of this glass, which a learned potential quenched from the melt. r²SCAN in the DFT code relaxed the atoms without spin, in a cell whose volume the potential had set, and HSE06 was run on the result. A gap lies between a cell's highest filled and lowest empty levels at Γ, so tail and defect states count. The formation energy is from the elements' crystals and O₂ and N₂ molecules, with no correction. The quench is many orders of magnitude faster than any real melt's, and the glass has no hydrogen or pores, so a deposited film may be denser or lighter. This composition may crystallise, unmix or lose nitrogen when it is really melted.", "check_against_measurements": "None of these values has been checked against measurements.", "atoms_in_the_cell": {"La": 12, "N": 14, "O": 33, "Sc": 8, "Si": 12}, "shows_crystalline_order": false, "formation_energy_ev_per_atom": -2.835, "r2scan_gap_ev": 3.309, "hse06_gap_ev": 4.181, "relaxation": {"converged": true, "steps": 15, "energy_change_ev": -0.227, "largest_force_left_ev_per_angstrom": 0.045}, "structure_from_the_learned_potential": {"cubic_cell_side_angstrom": 10.346, "positions_angstrom": {"La": [[1.259, 3.039, 7.695], [8.006, 8.322, 3.238], [7.645, 0.704, 9.788], [6.925, 7.159, 9.619], [1.662, 0.994, 0.683], [5.055, 2.912, 7.418], [10.253, 5.643, 1.458], [1.425, 8.381, 4.522], [5.004, 0.815, 2.765], [5.244, 9.269, 6.421], [7.485, 3.676, 3.76], [3.688, 4.457, 3.005]], "N": [[5.779, 5.305, 8.23], [0.939, 2.012, 4.744], [3.014, 1.538, 6.562], [4.267, 0.21, 8.622], [9.851, 10.341, 0.806], [10.288, 10.117, 6.334], [1.848, 5.911, 5.009], [8.775, 7.639, 0.786], [4.375, 7.211, 5.509], [9.24, 9.316, 8.761], [9.823, 10.116, 3.643], [3.763, 7.838, 9.528], [8.622, 1.858, 5.273], [1.437, 0.486, 8.673]], "O": [[1.165, 7.412, 2.4], [9.765, 4.345, 4.028], [6.922, 1.17, 7.246], [2.809, 6.097, 7.561], [5.466, 5.705, 0.539], [1.44, 3.888, 2.605], [3.931, 7.005, 2.765], [9.271, 7.293, 4.859], [2.723, 9.129, 6.939], [8.162, 4.651, 1.481], [1.041, 3.323, 10.098], [7.566, 9.617, 5.529], [9.526, 1.663, 8.239], [6.966, 4.015, 6.045], [9.834, 2.175, 2.432], [5.637, 8.818, 3.727], [7.117, 2.894, 9.253], [4.208, 4.621, 5.805], [0.973, 8.091, 10.137], [2.579, 5.419, 0.555], [2.861, 10.312, 4.21], [0.229, 7.23, 7.129], [9.812, 4.287, 7.093], [6.008, 9.315, 10.239], [7.606, 0.596, 2.142], [3.314, 3.758, 8.979], [3.291, 2.784, 1.077], [5.792, 3.137, 2.223], [5.922, 1.194, 4.879], [3.561, 2.372, 3.967], [6.335, 6.254, 3.959], [3.555, 9.785, 0.958], [6.99, 7.628, 7.181]], "Sc": [[1.838, 7.791, 8.234], [6.091, 5.869, 6.347], [10.298, 5.707, 5.682], [8.913, 8.385, 6.704], [2.722, 7.608, 1.144], [4.118, 5.785, 9.237], [8.25, 3.041, 7.316], [6.54, 4.066, 0.544]], "Si": [[2.823, 0.257, 7.704], [5.041, 7.301, 3.915], [10.234, 0.184, 7.988], [9.974, 0.808, 5.021], [4.393, 9.39, 9.868], [2.604, 1.444, 4.895], [2.549, 3.83, 0.093], [7.316, 0.881, 5.655], [0.381, 3.108, 3.517], [9.796, 8.773, 0.023], [9.25, 0.603, 2.284], [3.227, 5.948, 5.953]]}}, "structure_relaxed_by_dft": {"cubic_cell_side_angstrom": 10.346, "positions_angstrom": {"La": [[1.28, 3.037, 7.567], [8.039, 8.363, 3.243], [7.673, 0.758, 9.817], [7.005, 7.3, 9.593], [1.704, 1.011, 0.61], [5.068, 2.776, 7.479], [10.217, 5.676, 1.484], [1.48, 8.372, 4.512], [5.08, 0.762, 2.752], [5.238, 9.211, 6.354], [7.439, 3.737, 3.716], [3.739, 4.467, 2.75]], "N": [[5.97, 5.389, 8.53], [0.978, 2.033, 4.709], [3.072, 1.49, 6.498], [4.256, 0.243, 8.644], [9.869, 0.065, 0.812], [10.311, 10.129, 6.335], [1.866, 5.801, 5.089], [8.824, 7.695, 0.8], [4.375, 7.144, 5.536], [9.25, 9.327, 8.767], [9.888, 10.134, 3.651], [3.865, 7.847, 9.594], [8.636, 1.864, 5.292], [1.451, 0.509, 8.617]], "O": [[1.155, 7.461, 2.401], [9.729, 4.378, 4.017], [6.922, 1.081, 7.229], [2.823, 6.183, 7.631], [4.989, 5.32, 0.784], [1.406, 3.902, 2.563], [3.848, 7.045, 2.8], [9.316, 7.323, 4.85], [2.743, 9.111, 6.938], [8.042, 4.796, 1.436], [0.981, 3.273, 9.985], [7.605, 9.594, 5.471], [9.517, 1.68, 8.223], [6.931, 4.005, 6.122], [9.73, 2.244, 2.473], [5.674, 8.704, 3.752], [7.034, 2.848, 9.193], [4.236, 4.599, 6.118], [1.038, 8.225, 10.149], [2.333, 5.455, 0.453], [2.905, 10.312, 4.173], [0.224, 7.228, 7.157], [9.806, 4.275, 7.053], [6.017, 9.434, 10.315], [7.642, 0.495, 2.211], [3.27, 3.819, 8.904], [3.233, 2.851, 0.959], [5.918, 2.956, 2.107], [5.95, 1.169, 4.871], [3.614, 2.393, 3.891], [6.173, 6.045, 3.872], [3.555, 9.802, 0.985], [7.026, 7.621, 7.187]], "Sc": [[1.834, 7.814, 8.241], [6.081, 5.792, 6.549], [10.307, 5.712, 5.696], [8.948, 8.399, 6.674], [2.719, 7.647, 1.152], [4.145, 5.784, 9.295], [8.275, 3.032, 7.287], [6.479, 4.095, 0.445]], "Si": [[2.848, 0.254, 7.675], [5.008, 7.21, 3.93], [10.23, 0.204, 7.984], [10.006, 0.832, 5.027], [4.409, 9.43, 9.899], [2.662, 1.461, 4.825], [2.44, 3.872, 10.329], [7.344, 0.85, 5.65], [0.367, 3.151, 3.516], [9.834, 8.833, 0.039], [9.284, 0.633, 2.314], [3.229, 5.903, 6.043]]}}, "run_times": ["a learned potential's quench at 7 K/ps in LAMMPS, 4 melts to a run, 4 runs (401 to 403 atoms): 4,331 to 4,398 s each on 4 vCPUs (AMD EPYC).", "a learned potential's quench of 6 small cells in LAMMPS (79 atoms): 200 s on 4 vCPUs (AMD EPYC).", "r²SCAN relaxation, 6 runs (79 to 82 atoms): 32 to 93 s each on 16 vCPUs (AMD EPYC).", "r²SCAN single point, 6 runs (79 to 82 atoms): 8 to 11 s each on 16 vCPUs (AMD EPYC).", "HSE06 single point, 6 runs (79 to 82 atoms): 17 to 35 s each on 16 vCPUs (AMD EPYC, Intel Xeon)."]}